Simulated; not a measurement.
{"formula": "Ca2NbO3N", "space_group": "Cmc2_1", "property": "elastic stiffness", "method": {"name": "r²SCAN, from the stresses under strains of about 1% with the atoms relaxed, at 0 K", "program": "dft", "known_error": "In our tests of r²SCAN on semiconductors and insulators without moments, the bulk modulus was typically 6% from the measured one (167 crystals), and the shear modulus 4%, mostly too high (57)."}, "notes": ["The constants are the independent ones, in Voigt's notation, with x along a and y in the plane of a and b.", "The first three moduli are a polycrystal's, as Hill's means of Reuss's and Voigt's bounds, and they give the sound speeds and the Debye temperature. The hydrostatic bulk modulus is a single crystal's, in the limit of zero pressure. The minimum conductivity is Cahill's estimate of what vibrations alone would carry in the same solid fully disordered, at high temperature, and isn't the crystal's.", "An elastically stable crystal can still have unstable vibrations.", "The remaining notes are on the crystal's structure and ground state.", "In a wide-gap oxide of Ti, V, Nb, Ta, Mo or W, the gap in r²SCAN is typically 0 to 15% below the measured edge of absorption, by our tests."], "structure": {"cell": {"a": 11.104, "b": 6.1, "c": 5.836}, "sites": [["Ca", "8b", 0.148, 0.155, 0], ["Nb", "4a", 0, 0.3088, 0.4592], ["O", "4a", 0, 0.08, 0.7026], ["O", "8b", 0.1695, 0.2167, 0.398], ["N", "4a", 0, 0.4299, 0.1207]], "relaxed_in": "r²SCAN", "starting_structure": "a guess, made by putting other elements into another crystal's structure, and relaxing or resizing it with learned potentials"}, "values": {"bulk_modulus_GPa": 113, "shear_modulus_GPa": 50.6, "young_modulus_GPa": 132, "poisson_ratio": 0.3, "elastically_stable": true, "elastic_constants_GPa": {"C11": 202, "C12": 120, "C13": 97.6, "C22": 166, "C23": 42.6, "C33": 176, "C44": 52.7, "C55": 61.4, "C66": 60.9}, "density_g_per_cm3": 3.95, "hydrostatic_bulk_modulus_GPa": 107, "bulk_modulus_bounds_GPa": [107, 118], "shear_modulus_bounds_GPa": [47.3, 53.9], "universal_anisotropy_index": 0.81, "bulk_over_shear_modulus": 2.22, "young_moduli_along_x_y_z_GPa": [87.6, 92.5, 126], "linear_compressibilities_along_x_y_z_per_TPa": [-0.27, 5.03, 4.61], "longitudinal_sound_speed_km_per_s": 6.75, "transverse_sound_speed_km_per_s": 3.58, "mean_sound_speed_km_per_s": 4.0, "debye_temperature_K": 493, "minimum_lattice_thermal_conductivity_W_per_m_K": 1.3}, "ground_state": {"method": "r²SCAN", "program": "dft", "energy_above_hull_meV_per_atom": 2, "magnetic_order": "none"}, "run_times": {"this_property": ["r²SCAN relaxation in a fixed cell for the elastic constants, 7 runs (14 atoms, 96 k-points): from 12 s (3 steps) to 21 s (6 steps) on 16 vCPUs (AMD EPYC), summing to 2.0 min."]}}